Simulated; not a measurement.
{"reaction": "MoO2Br2 + cyclo[OSiH2OSiH2] → MoO2(OSiH2OSiH2Br)Br", "site": "cyclo[OSiH2OSiH2] stands for a siloxane ring of two Si. The surface is silica.", "what": "Exchange, which opens the ring. It breaks Mo–Br and Si–O, and makes Mo–O and Si–Br.", "about": "In area-selective deposition, unwanted growth often starts at a few sites or flaws of the surface that should stay bare. This is one first reaction at such a site, of a precursor, a fragment of one, an inhibitor, a co-reactant or a by-product. The second reactant is a small molecule that stands for one site of a surface, and its other groups only cap the bonds that would go on into the solid. It's free in the gas, so it lacks the solid's stiffness, crowding and neighbouring sites, and a cap that bends round and binds can set a value or a trend. Each molecule is taken as a monomer, though some dimerise, as many of Al's do. The entropies and rates are those of two free molecules, so they don't give a chance of sticking to a surface. The reaction was listed by rule, so the same pair may react faster in another way, and its molecules may never have been made. A complex may be held by a cap, and needn't be the lowest. Formulas show which atoms were joined at the start, and no multiple bonds.", "method": {"program": "PySCF 2.15.1, in Gaussian basis sets with density fitting. Elements beyond Kr have scalar-relativistic core potentials, and lighter ones no relativity.", "search": "The learned potential OrbMol-v2 searched each molecule's shapes, conformers and spins. It sought the path from random guesses with the bonds half made, and by drawing the free molecules together, and followed each saddle down on both sides. Isomers of one complex are taken to interconvert freely.", "structures": "The lowest few forms of each molecule and the lowest path's saddles were relaxed in ωB97X-D3(BJ), in def2-TZVP with def2-SVP on C and H. So were that path's intermediates, and the reactants' complex and the deepest one where the potential binds them by over 34 kJ/mol, in one whole spin. That functional also gave the harmonic vibrations (by finite differences), the dipoles, the Mayer bond orders and the Hirshfeld charges, whose free atoms are spherical, spin-restricted Hartree–Fock ones.", "energies": "Single points on those structures in def2-TZVPD, with no counterpoise correction. ωB97M-V is the main method, and each molecule has the spin that is lowest in it. Open shells are unrestricted, and so is a singlet saddle, pair's complex or molecule with a partly filled d shell, where ωB97X-D3(BJ) finds that lower. Those states were tested for stability only in that functional, from which the others start. The d⁰ molecules of Cr, Ru and Os were tested too, unless a doubt says otherwise, but are taken as open shells only where all four functionals prefer that by 8 kJ/mol or more, since exact exchange favours it. Other singlet molecules are restricted and untested. r²SCAN has no exact exchange, and usually puts barriers too low. Spin–orbit coupling is left out, but for the levels of free O, OH and halogen atoms, which are from separate first-order PBE0 runs in our DFT code.", "CCSD(T)": "On restricted Hartree–Fock orbitals with a frozen core, in def2-TZVPP, plus MP2's change on going to def2-QZVPP. It isn't extrapolated to a complete basis. Transition metals' outer s and p shells, and the d shells of Ga to Br and In to I, are correlated in these valence bases with no counterpoise correction, which overbinds their saddles and complexes (by up to 26 kJ/mol, or 39%, in a few tests in MP2).", "thermal_terms": "Ideal gases at 1 bar, of rigid rotors with unscaled harmonic vibrations, each in one conformer. The entropy of modes under about 100 cm⁻¹ is damped by Grimme's formula. All the methods share these terms.", "rates": "Transition-state theory from the free reactants over each saddle, with Eckart's tunnelling. That is in series with their meeting, as hard spheres 5 Å across, and with the products' parting, by detailed balance with such a meeting (or for a single product, with its falling apart at kT/h). They're forward rates, in the limit of high pressure, with any complex in a steady state. An error of 10 kJ/mol changes one eightfold at 300 °C. The shared entropies' error can be tenfold too, and isn't in the spread."}, "known_errors": ["Against measurements on small molecules, ωB97M-V missed three of our five marks. Its reaction enthalpies are off by 7 kJ/mol on average (8%) in 27 cases with no transition metal, which passed, and by 20 (24%) in 14 with one, which missed. Its 16 rates of abstraction are off threefold on average, which passed. Its 12 other rates are off twentyfold, and their changes between like cases by 106%, which missed. The worst are its only two of transition metals: Ti(NMe2)4 with NH3 is ten million times too slow, for no known reason, and Fe(CO)4 with H2, which changes spin, 20,000 times too fast. Its 20 activation energies are off by 7 kJ/mol (42%), which missed. In that order CCSD(T), which lacks that Ti case, is off by 6%, 16%, elevenfold, eightfold and 21%. Four more cases have no calculated rate. Nearly all the rates are of silanes and germanes, and none is of Mo, W, Ru, Rh or Ir, nor of an exchange between centres, a silylation, an addition to an oxo or a transfer of O.", "In 47 random cases with a rate, most of them small, a separate search from other random starts gave one over ten times higher in 1 (2%), by 300,000 times, and over ten times lower in 2.", "DFT refines only the potential's lowest saddle for a stage, unless that fails. ", "No site's model was checked against a measurement on a surface. So a small difference between two sites may be chance."], "molecules": {"MoO2Br2": {"spin": "singlet", "reacting_bonds": ["Mo–Br 2.38 Å, order 1.03"], "charges_e": ["Mo +0.83"], "dipole_D": 1.25, "symmetry_number": 2}, "cyclo[OSiH2OSiH2]": {"spin": "singlet", "reacting_bonds": ["Si–O 1.68 Å, order 1.06"], "charges_e": ["Si +0.50"], "dipole_D": 0.0, "symmetry_number": 4}, "MoO2(OSiH2OSiH2Br)Br": {"spin": "singlet", "reacting_bonds": ["Mo–O 1.85 Å, order 0.85", "Si–Br 2.22 Å, order 1.09"], "charges_e": ["Mo +0.91", "Si +0.41"], "dipole_D": 2.87, "symmetry_number": 1}}, "the_parted_bond_in_the_product": "Mo–Br 3.62 Å, order 0.09", "reaction_enthalpy_at_298_K_kJ_mol": {"ωB97M-V": -115.8, "PW6B95-D3(BJ)": -112.0, "PBE0-D3(BJ)": -115.3, "r²SCAN-D4": -113.4, "CCSD(T)": -109.9, "range": "5.9 kJ/mol, 5% of their mean size", "signs": "agree"}, "of_which_zero_point_kJ_mol": 3.6, "reaction_entropy_at_298_K_J_mol_K": -149.7, "ωB97M-V_reaction_free_energy_at_1_bar_kJ_mol": {"100 °C": -58.7, "200 °C": -41.9, "300 °C": -25.1, "400 °C": -8.3}, "paths": [{"whole_spin": "singlet", "tries": 192, "path": "The lowest found. A lower one may exist.", "stages": [{"saddle_between": "the reactants' complex and the product, by descents in DFT", "imaginary_mode_cm-1": "125i", "enthalpy_over_the_free_reactants_at_298_K_kJ_mol": {"ωB97M-V": -6.6, "PW6B95-D3(BJ)": -5.7, "PBE0-D3(BJ)": -8.0, "r²SCAN-D4": -0.6, "CCSD(T)": -7.5, "range": "7.4 kJ/mol, of values near zero", "signs": "too near zero to tell"}, "of_which_zero_point_kJ_mol": 3.2, "entropy_at_298_K_J_mol_K": -172.0, "parting": ["Mo–Br 2.65 Å, order 0.59", "Si–O 2.02 Å, order 0.45"], "forming": ["Mo–O 2.02 Å, order 0.47", "Si–Br 2.42 Å, order 0.72"], "charge_on_the_first_reactants_atoms_e": 0.1, "structure_Å": "Mo 0.00 0.00 0.00; Br 0.23 2.62 -0.35; Br 0.02 -2.33 -0.72; O -1.61 0.22 0.34; O 0.84 0.00 1.43; O 0.96 0.34 -1.74; Si 0.68 -0.08 -3.34; H 1.63 -1.10 -3.83; H -0.73 -0.44 -3.59; O 1.06 1.46 -3.80; Si 1.50 2.19 -2.36; H 1.35 3.61 -2.72; H 2.87 1.95 -1.88"}], "lowest_complexes_found": [{"what": "the reactants' complex", "enthalpy_over_the_free_reactants_at_298_K_kJ_mol": {"ωB97M-V": -56.0, "PW6B95-D3(BJ)": -53.5, "PBE0-D3(BJ)": -52.0, "r²SCAN-D4": -42.7, "range": "13.3 kJ/mol, 26% of their mean size", "signs": "agree"}, "entropy_at_298_K_J_mol_K": -161.8, "parting": ["Mo–Br 2.50 Å, order 0.86", "Si–O 1.73 Å, order 0.79"], "forming": ["Mo–O 2.16 Å, order 0.28", "Si–Br 3.04 Å, order 0.15"], "other_bonds_between_the_two": ["Br–Si 3.04 Å, order 0.15"], "charge_on_the_first_reactants_atoms_e": -0.02}]}], "rates": {"°C": [100, 200, 300, 400], "log10_rate_constant_cm3_per_molecule_and_s": {"ωB97M-V": [-14.5, -14.6, -14.6, -14.6], "PW6B95-D3(BJ)": [-14.7, -14.7, -14.7, -14.7], "PBE0-D3(BJ)": [-14.4, -14.5, -14.5, -14.5], "r²SCAN-D4": [-15.4, -15.3, -15.2, -15.1], "CCSD(T)": [-14.4, -14.5, -14.5, -14.5], "range": [1.0, 0.8, 0.7, 0.6]}, "ωB97M-V_log10_chance_per_collision": [-5.0, -5.1, -5.1, -5.2], "ωB97M-V_limited_at_300_°C_by": "a saddle", "ωB97M-V_tunnelling_factor_at_the_highest_saddle": [1.0, 1.0, 1.0, 1.0]}, "doubts": ["Some of these results are doubtful; see the notes after them."], "notes_on_the_results": {"doubts": ["Its highest saddle lies below the free reactants in electronic energy, where transition-state theory overstates the rate. No barrier was sought on the way into the complex before it."]}, "run_times": ["search over shapes, conformers and spins, with the learned potential OrbMol-v2, 3 runs (5 to 13 atoms): 16 to 55 s each on 4 vCPUs (AMD EPYC).", "ωB97X-D3(BJ) relaxations and vibrations, and single points in four functionals, in PySCF, 2 runs (5 to 8 atoms): 87 to 280 s each on 8 vCPUs (AMD EPYC).", "ωB97X-D3(BJ) relaxations and vibrations, and single points in four functionals, in PySCF (13 atoms): 2,821 s on 16 vCPUs (AMD EPYC).", "search for a reaction's path, with the learned potential OrbMol-v2, 2 runs (13 atoms): 515 to 567 s each on 16 vCPUs (AMD EPYC).", "ωB97X-D3(BJ) saddle search and vibrations, and single points in four functionals, in PySCF (13 atoms): 3,745 s on 16 vCPUs (AMD EPYC).", "ωB97X-D3(BJ) relaxation of a complex, its vibrations, and single points in four functionals, in PySCF (13 atoms): 1,594 s on 16 vCPUs (Intel Xeon).", "CCSD(T) in a triple-zeta basis, and MP2 in that and a quadruple-zeta one, in PySCF, 2 runs (13 atoms): 5,671 to 7,987 s each on 32 vCPUs (AMD EPYC, Intel Xeon).", "CCSD(T) in a triple-zeta basis, and MP2 in that and a quadruple-zeta one, in PySCF, 2 runs (5 to 8 atoms): 163 to 796 s each on 8 vCPUs (AMD EPYC)."]}